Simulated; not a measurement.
{"series": "Thermal ALD from MoCl5 and SiH4", "what_changes": "the film or its face", "about": "These values are gathered from the members' own records, and the series may have further members that aren't given here. A pair of members is compared in the methods that have both. The methods disagree on it if two put it in opposite orders, each by more than any stated margin, and it's otherwise too close to tell if one is within that margin. Signs are counted likewise. A percentage is null where the mean size is within the margin. Agreement between methods doesn't show that they're right.", "quantities": [{"quantity": "the lowest temperature at which the film grows, limited or not, in K", "methods_and_checks": ["Our own mean-field simulations of thermal ALD on one face of the film, every 25 °C from 50 to 650 °C, with rate constants from plane-wave DFT: rev-vdW-DF2's structures and vibrations, and each functional's single points. Doses are 10 Pa of the precursor for 2 s and 100 Pa of each co-reactant for 10 s. optB88-vdW is close kin to rev-vdW-DF2, and RPBE has no dispersion, which can give a molecule a false barrier to landing. The model has only the film's own surface and buries free carbon only where a quantity says so, so it can miss the decomposition that ends a real window. It assumes that by-products never return, so that an uphill cycle can run, that a dose of Si or B limits itself, and that just one layer of a compound film can react in a cycle, and mixes freely. It also assumes that H and a co-reactant's own species don't crowd the precursor's, though in DFT's layers they do. Many windows rest on that, so a note gives rev-vdW-DF2's value with shared crowding where it differs. Each cycle has its own list of steps, whose choice can change a carbon-bearing precursor's growth hundreds of times, and decide whether there is any. A full layer can jam, since a step's products need their whole size in it, which can give a false lack of growth. Growth can be very sensitive to those sizes: making one residue 7% smaller cut one cycle's a hundredfold, and giving fragments that differ only in H their own sizes, in place of one, moved some onsets by over 200 K, in several functionals alike. Growth counts as the film's where it's near its composition, the precursor doesn't go on depositing with its residues, and no one foreign solid stays favoured, with over one atom a nm² of its foreign elements on the face, through all the doses (in unlimited growth, the precursor's) of the last cycle, or of most of the last ones where they swing. One usually is after some dose, so a real film may be impure. Growth doesn't count as self-limited where a longer dose of the precursor, or of a co-reactant with Al or Zn, was found to raise the deposit steeply, to several layers. All four functionals put every checked deposition from a halide, a carbonyl or RuO4 too far uphill, by about half of its enthalpy's mean size, so a lack of growth, or etching, may be false even where they agree. This model missed our pass mark against published processes (70% of each outcome right, and temperatures within 50 K, better than guessing their median and 75% in order). So did an earlier version, whose cases guided its changes. It ran at its own doses, on flat faces, and is fitted to no case, but wasn't built blind to any. Growth counted, self-limited or not, at any temperature that the paper tried, unless one foreign solid stayed favoured. The figures are rev-vdW-DF2's. Its new cases are too few for a pass. Of 6 processes that grew the metal, it grew it in 3, but all of those are just old cases with one more dose. In 6 that grew an oxide or a nitride, it grew no metal, but nothing else either. For 7 precursors, its temperatures of decomposition were a mean 219 K from the published ones (42% of the absolute temperature; +162 K with its sign), or 120 K (23%; +40 K) if their carbon can become graphite, against 85 K for guessing their median. Many of the published ones are only upper bounds, and one is disputed. On the old cases, which are no test of the changes, it grew the metal in 19 of the 24 that did (RPBE in 4, and rev-vdW-DF2 in 2 if every adsorbate crowds every other), and wrongly in 3 of the 11 that didn't. It was off by 78 K (16%; +58 K) in 18 lowest reported temperatures of growth, against 47 K for guessing, and by 267 K (50%; +255 K) in 8 of decomposition, or 126 K (24%; +37 K) with graphite, against 86 K. Temperatures outside 50 to 650 °C count as those ends, and without graphite 9 of the 15 precursors didn't decompose below 650 °C. Most of the processes that grew the metal burn the ligands of Ru, Rh or Ir, and none confirms the model's growth from a chloride, or of a silicide or an aluminide. The model also missed our pass mark on published processes for Co, Cu, Ni, Pt, W and four nitrides, with no silicide or aluminide among them. They were listed beforehand, but the model was then changed after runs on closely related cycles, and a few weren't calculated. In rev-vdW-DF2 it grew the metal in 13 of 15 that did (7 if every adsorbate crowds every other, and 4 in RPBE), though two of those were only a Cu precursor's own decomposition. The count stayed at 13 until more of nitrogen's steps were added, which made it 14, but that came after these results had been seen, so the gain is no test. It grew the metal in just 2 of 12 more that had been set aside as poorer tests. It grew a conducting nitride in 2 of 10 that did, and only from 450 °C. Of 28 that gave an oxide, another nitride or nothing, it wrongly grew the conductor in 11 (4 with that crowding), and nothing in 14. With O₂ or O₃ as the only co-reactant, all 12 processes of Co, Cu, Ni and W really gave oxides, but it gave the metal in 7. It was off by a mean 122 K (23% of the absolute temperature; +89 K with its sign) in 11 lowest reported temperatures of growth, most of all on the nitrides, against 79 K for guessing their median. In 11 temperatures of decomposition, many only bounds and none on Cu or Ni, it was off by 264 K (51%; +264 K), or 135 K (26%; +84 K) with graphite, against 66 K. Those figures count as 650 °C the 2 that didn't grow below that, and the 7 that didn't decompose (1 with graphite)."], "members": [{"member": "Mo(110)", "note": "With shared crowding, 773 K. The cycles already deposit from 323 K in optB88-vdW (solid MoSi2), and only the favouring of that solid keeps this from counting. How much of it would form wasn't calculated. At 250 °C rev-vdW-DF2 favours solid MoCl2 after MoCl5, by 0.47 eV an atom; and Si after SiH4, by 2.67 eV an atom. The model keeps such atoms on top, for another dose to remove, so a real film may be less pure, or that solid. MoCl4 leaves as fast as its vapour pressure in the model allows at 50 to 75 °C in optB88-vdW. That rate is an upper bound, and the pressure can be several powers of ten off, so any etching, onset or end of growth there is unsure. ", "rev-vdW-DF2": 348.0, "r²SCAN+rVV10": 348.0, "optB88-vdW": 373.0, "RPBE": 348.0}, {"member": "Mo(111)", "note": "None up to 923 K in RPBE. With shared crowding, none. At 450 °C rev-vdW-DF2 favours solid MoCl2 after MoCl5, by 0.33 eV an atom; and MoSi2 after SiH4, by 0.89 eV an atom. The model keeps such atoms on top, for another dose to remove, so a real film may be less pure, or that solid. MoCl4 leaves as fast as its vapour pressure in the model allows at 75 °C in optB88-vdW. That rate is an upper bound, and the pressure can be several powers of ten off, so any etching, onset or end of growth there is unsure. At 75 °C in optB88-vdW the cycles don't settle, but swing, and their mean is given. Such swings need the model's uniform layer, and may not be real.", "rev-vdW-DF2": 723.0, "r²SCAN+rVV10": 773.0, "optB88-vdW": 723.0}, {"member": "Mo(321)", "note": "With shared crowding, 573 K. The cycles already deposit from 348 K in optB88-vdW (solid Mo3Si), and only the favouring of that solid keeps this from counting. How much of it would form wasn't calculated. At 300 °C rev-vdW-DF2 favours solid MoCl2 after MoCl5, by 0.43 eV an atom; and MoSi2 after SiH4, by 1.07 eV an atom. The model keeps such atoms on top, for another dose to remove, so a real film may be less pure, or that solid. In the model all sites are alike, and each fragment and top has the best place that was found, so on this face every site can act as the step's edge, and the terraces have no paths of their own. MoCl4 leaves as fast as its vapour pressure in the model allows at 75 °C in optB88-vdW. That rate is an upper bound, and the pressure can be several powers of ten off, so any etching, onset or end of growth there is unsure. Up to 400 °C the film is etched as MoCl4 in only some functionals (350 to 400 °C in RPBE), so that may be their error.", "rev-vdW-DF2": 473.0, "r²SCAN+rVV10": 523.0, "optB88-vdW": 473.0, "RPBE": 398.0}, {"member": "Mo₃Si(110)", "note": "None up to 923 K in rev-vdW-DF2, r²SCAN+rVV10, optB88-vdW and RPBE. MoCl4 leaves as fast as its vapour pressure in the model allows at 75 °C in optB88-vdW. That rate is an upper bound, and the pressure can be several powers of ten off, so any etching, onset or end of growth there is unsure. In rev-vdW-DF2 at 50 to 400 °C a dose converts or removes nearly all of the main solid in the one layer within reach, so with a deeper reach it might go on."}, {"member": "Mo₅Si₃(110)", "note": "None up to 923 K in rev-vdW-DF2, r²SCAN+rVV10, optB88-vdW and RPBE. MoCl4 leaves as fast as its vapour pressure in the model allows at 50 to 75 °C in optB88-vdW. That rate is an upper bound, and the pressure can be several powers of ten off, so any etching, onset or end of growth there is unsure. In rev-vdW-DF2 at 200 to 400 °C a dose converts or removes nearly all of the main solid in the one layer within reach, so with a deeper reach it might go on."}, {"member": "hexagonal MoSi₂(10-11)", "note": "None up to 923 K in rev-vdW-DF2, r²SCAN+rVV10, optB88-vdW and RPBE. MoCl4 leaves as fast as its vapour pressure in the model allows at 50 °C in optB88-vdW. That rate is an upper bound, and the pressure can be several powers of ten off, so any etching, onset or end of growth there is unsure. In rev-vdW-DF2 at 100 to 400 °C a dose converts or removes nearly all of the main solid in the one layer within reach, so with a deeper reach it might go on. Near or below the simulated amounts of Cl*, DFT's layers rebuild the face or react, so their saturation is unsure, and a real face may go on reacting."}, {"member": "tetragonal MoSi₂(110)", "note": "None up to 923 K in RPBE. With shared crowding, 473 K. At 350 °C rev-vdW-DF2 favours solid MoCl2 after MoCl5, by 0.47 eV an atom. The model keeps such atoms on top, for another dose to remove, so a real film may be less pure, or that solid. MoCl4 leaves as fast as its vapour pressure in the model allows at 50 to 75 °C in optB88-vdW. That rate is an upper bound, and the pressure can be several powers of ten off, so any etching, onset or end of growth there is unsure. Up to 400 °C the film is etched as MoCl4 in only some functionals (375 to 400 °C in RPBE), so that may be their error. In rev-vdW-DF2 at 100 to 400 °C a dose converts or removes nearly all of the main solid in the one layer within reach, so with a deeper reach it might go on.", "rev-vdW-DF2": 548.0, "r²SCAN+rVV10": 748.0, "optB88-vdW": 523.0}, {"member": "tetragonal MoSi₂(112)", "note": "None up to 923 K in rev-vdW-DF2, r²SCAN+rVV10, optB88-vdW and RPBE. In rev-vdW-DF2 at 200 to 400 °C a dose converts or removes nearly all of the main solid in the one layer within reach, so with a deeper reach it might go on. Near or below the simulated amounts of Cl* and Si*, DFT's layers rebuild the face or react, so their saturation is unsure, and a real face may go on reacting."}], "agreement": {"margin": 25.0, "all methods but RPBE": {"on_each_member's_sign": {"agree": 4, "disagree": 0}, "on_each_pair's_order": {"agree": 5, "disagree": 0, "too_close_to_tell": 1}}, "all methods": {"on_each_member's_sign": {"agree": 4, "disagree": 0}, "on_each_pair's_order": {"agree": 5, "disagree": 0, "too_close_to_tell": 1}}, "r²SCAN+rVV10 against rev-vdW-DF2": {"on_each_member's_sign": {"agree": 4, "disagree": 0}, "on_each_pair's_order": {"agree": 5, "disagree": 0, "too_close_to_tell": 1}, "mean_difference": 75.0, "mean_absolute_difference_as_percent_of_the_mean_size": 14.3, "mean_absolute_difference_in_changes_between_members_as_percent_of_their_mean_size": 50.0}, "optB88-vdW against rev-vdW-DF2": {"on_each_member's_sign": {"agree": 4, "disagree": 0}, "on_each_pair's_order": {"agree": 6, "disagree": 0}, "mean_difference": 0.0, "mean_absolute_difference_as_percent_of_the_mean_size": 2.4, "mean_absolute_difference_in_changes_between_members_as_percent_of_their_mean_size": 12.5}, "RPBE against rev-vdW-DF2": {"on_each_member's_sign": {"agree": 2, "disagree": 0}, "on_each_pair's_order": {"agree": 1, "disagree": 0}, "mean_difference": -37.5, "mean_absolute_difference_as_percent_of_the_mean_size": 9.1, "mean_absolute_difference_in_changes_between_members_as_percent_of_their_mean_size": 60.0}}}, {"quantity": "the width of the film's window of self-limited growth up to 400 °C, in K (25 for each temperature in it)", "methods_and_checks": ["Our own mean-field simulations of thermal ALD on one face of the film, every 25 °C from 50 to 650 °C, with rate constants from plane-wave DFT: rev-vdW-DF2's structures and vibrations, and each functional's single points. Doses are 10 Pa of the precursor for 2 s and 100 Pa of each co-reactant for 10 s. optB88-vdW is close kin to rev-vdW-DF2, and RPBE has no dispersion, which can give a molecule a false barrier to landing. The model has only the film's own surface and buries free carbon only where a quantity says so, so it can miss the decomposition that ends a real window. It assumes that by-products never return, so that an uphill cycle can run, that a dose of Si or B limits itself, and that just one layer of a compound film can react in a cycle, and mixes freely. It also assumes that H and a co-reactant's own species don't crowd the precursor's, though in DFT's layers they do. Many windows rest on that, so a note gives rev-vdW-DF2's value with shared crowding where it differs. Each cycle has its own list of steps, whose choice can change a carbon-bearing precursor's growth hundreds of times, and decide whether there is any. A full layer can jam, since a step's products need their whole size in it, which can give a false lack of growth. Growth can be very sensitive to those sizes: making one residue 7% smaller cut one cycle's a hundredfold, and giving fragments that differ only in H their own sizes, in place of one, moved some onsets by over 200 K, in several functionals alike. Growth counts as the film's where it's near its composition, the precursor doesn't go on depositing with its residues, and no one foreign solid stays favoured, with over one atom a nm² of its foreign elements on the face, through all the doses (in unlimited growth, the precursor's) of the last cycle, or of most of the last ones where they swing. One usually is after some dose, so a real film may be impure. Growth doesn't count as self-limited where a longer dose of the precursor, or of a co-reactant with Al or Zn, was found to raise the deposit steeply, to several layers. All four functionals put every checked deposition from a halide, a carbonyl or RuO4 too far uphill, by about half of its enthalpy's mean size, so a lack of growth, or etching, may be false even where they agree. This model missed our pass mark against published processes (70% of each outcome right, and temperatures within 50 K, better than guessing their median and 75% in order). So did an earlier version, whose cases guided its changes. It ran at its own doses, on flat faces, and is fitted to no case, but wasn't built blind to any. Growth counted, self-limited or not, at any temperature that the paper tried, unless one foreign solid stayed favoured. The figures are rev-vdW-DF2's. Its new cases are too few for a pass. Of 6 processes that grew the metal, it grew it in 3, but all of those are just old cases with one more dose. In 6 that grew an oxide or a nitride, it grew no metal, but nothing else either. For 7 precursors, its temperatures of decomposition were a mean 219 K from the published ones (42% of the absolute temperature; +162 K with its sign), or 120 K (23%; +40 K) if their carbon can become graphite, against 85 K for guessing their median. Many of the published ones are only upper bounds, and one is disputed. On the old cases, which are no test of the changes, it grew the metal in 19 of the 24 that did (RPBE in 4, and rev-vdW-DF2 in 2 if every adsorbate crowds every other), and wrongly in 3 of the 11 that didn't. It was off by 78 K (16%; +58 K) in 18 lowest reported temperatures of growth, against 47 K for guessing, and by 267 K (50%; +255 K) in 8 of decomposition, or 126 K (24%; +37 K) with graphite, against 86 K. Temperatures outside 50 to 650 °C count as those ends, and without graphite 9 of the 15 precursors didn't decompose below 650 °C. Most of the processes that grew the metal burn the ligands of Ru, Rh or Ir, and none confirms the model's growth from a chloride, or of a silicide or an aluminide. The model also missed our pass mark on published processes for Co, Cu, Ni, Pt, W and four nitrides, with no silicide or aluminide among them. They were listed beforehand, but the model was then changed after runs on closely related cycles, and a few weren't calculated. In rev-vdW-DF2 it grew the metal in 13 of 15 that did (7 if every adsorbate crowds every other, and 4 in RPBE), though two of those were only a Cu precursor's own decomposition. The count stayed at 13 until more of nitrogen's steps were added, which made it 14, but that came after these results had been seen, so the gain is no test. It grew the metal in just 2 of 12 more that had been set aside as poorer tests. It grew a conducting nitride in 2 of 10 that did, and only from 450 °C. Of 28 that gave an oxide, another nitride or nothing, it wrongly grew the conductor in 11 (4 with that crowding), and nothing in 14. With O₂ or O₃ as the only co-reactant, all 12 processes of Co, Cu, Ni and W really gave oxides, but it gave the metal in 7. It was off by a mean 122 K (23% of the absolute temperature; +89 K with its sign) in 11 lowest reported temperatures of growth, most of all on the nitrides, against 79 K for guessing their median. In 11 temperatures of decomposition, many only bounds and none on Cu or Ni, it was off by 264 K (51%; +264 K), or 135 K (26%; +84 K) with graphite, against 66 K. Those figures count as 650 °C the 2 that didn't grow below that, and the 7 that didn't decompose (1 with graphite)."], "members": [{"member": "Mo(110)", "note": "With shared crowding, 0 K. At 250 °C rev-vdW-DF2 favours solid MoCl2 after MoCl5, by 0.47 eV an atom; and Si after SiH4, by 2.67 eV an atom. The model keeps such atoms on top, for another dose to remove, so a real film may be less pure, or that solid. MoCl4 leaves as fast as its vapour pressure in the model allows at 50 to 75 °C in optB88-vdW. That rate is an upper bound, and the pressure can be several powers of ten off, so any etching, onset or end of growth there is unsure. ", "rev-vdW-DF2": 350.0, "r²SCAN+rVV10": 350.0, "optB88-vdW": 325.0, "RPBE": 350.0}, {"member": "Mo(111)", "note": "MoCl4 leaves as fast as its vapour pressure in the model allows at 75 °C in optB88-vdW. That rate is an upper bound, and the pressure can be several powers of ten off, so any etching, onset or end of growth there is unsure. At 75 °C in optB88-vdW the cycles don't settle, but swing, and their mean is given. Such swings need the model's uniform layer, and may not be real.", "rev-vdW-DF2": 0.0, "r²SCAN+rVV10": 0.0, "optB88-vdW": 0.0, "RPBE": 0.0}, {"member": "Mo(321)", "note": "With shared crowding, 125 K. At 300 °C rev-vdW-DF2 favours solid MoCl2 after MoCl5, by 0.43 eV an atom; and MoSi2 after SiH4, by 1.07 eV an atom. The model keeps such atoms on top, for another dose to remove, so a real film may be less pure, or that solid. In the model all sites are alike, and each fragment and top has the best place that was found, so on this face every site can act as the step's edge, and the terraces have no paths of their own. MoCl4 leaves as fast as its vapour pressure in the model allows at 75 °C in optB88-vdW. That rate is an upper bound, and the pressure can be several powers of ten off, so any etching, onset or end of growth there is unsure. Up to 400 °C the film is etched as MoCl4 in only some functionals (350 to 400 °C in RPBE), so that may be their error.", "rev-vdW-DF2": 225.0, "r²SCAN+rVV10": 175.0, "optB88-vdW": 225.0, "RPBE": 225.0}, {"member": "Mo₃Si(110)", "note": "MoCl4 leaves as fast as its vapour pressure in the model allows at 75 °C in optB88-vdW. That rate is an upper bound, and the pressure can be several powers of ten off, so any etching, onset or end of growth there is unsure. In rev-vdW-DF2 at 50 to 400 °C a dose converts or removes nearly all of the main solid in the one layer within reach, so with a deeper reach it might go on.", "rev-vdW-DF2": 0.0, "r²SCAN+rVV10": 0.0, "optB88-vdW": 0.0, "RPBE": 0.0}, {"member": "Mo₅Si₃(110)", "note": "MoCl4 leaves as fast as its vapour pressure in the model allows at 50 to 75 °C in optB88-vdW. That rate is an upper bound, and the pressure can be several powers of ten off, so any etching, onset or end of growth there is unsure. In rev-vdW-DF2 at 200 to 400 °C a dose converts or removes nearly all of the main solid in the one layer within reach, so with a deeper reach it might go on.", "rev-vdW-DF2": 0.0, "r²SCAN+rVV10": 0.0, "optB88-vdW": 0.0, "RPBE": 0.0}, {"member": "hexagonal MoSi₂(10-11)", "note": "MoCl4 leaves as fast as its vapour pressure in the model allows at 50 °C in optB88-vdW. That rate is an upper bound, and the pressure can be several powers of ten off, so any etching, onset or end of growth there is unsure. In rev-vdW-DF2 at 100 to 400 °C a dose converts or removes nearly all of the main solid in the one layer within reach, so with a deeper reach it might go on. Near or below the simulated amounts of Cl*, DFT's layers rebuild the face or react, so their saturation is unsure, and a real face may go on reacting.", "rev-vdW-DF2": 0.0, "r²SCAN+rVV10": 0.0, "optB88-vdW": 0.0, "RPBE": 0.0}, {"member": "tetragonal MoSi₂(110)", "note": "With shared crowding, 225 K. At 350 °C rev-vdW-DF2 favours solid MoCl2 after MoCl5, by 0.47 eV an atom. The model keeps such atoms on top, for another dose to remove, so a real film may be less pure, or that solid. MoCl4 leaves as fast as its vapour pressure in the model allows at 50 to 75 °C in optB88-vdW. That rate is an upper bound, and the pressure can be several powers of ten off, so any etching, onset or end of growth there is unsure. Up to 400 °C the film is etched as MoCl4 in only some functionals (375 to 400 °C in RPBE), so that may be their error. In rev-vdW-DF2 at 100 to 400 °C a dose converts or removes nearly all of the main solid in the one layer within reach, so with a deeper reach it might go on.", "rev-vdW-DF2": 150.0, "r²SCAN+rVV10": 0.0, "optB88-vdW": 175.0, "RPBE": 0.0}, {"member": "tetragonal MoSi₂(112)", "note": "In rev-vdW-DF2 at 200 to 400 °C a dose converts or removes nearly all of the main solid in the one layer within reach, so with a deeper reach it might go on. Near or below the simulated amounts of Cl* and Si*, DFT's layers rebuild the face or react, so their saturation is unsure, and a real face may go on reacting.", "rev-vdW-DF2": 0.0, "r²SCAN+rVV10": 0.0, "optB88-vdW": 0.0, "RPBE": 0.0}], "agreement": {"margin": 25.0, "all methods but RPBE": {"on_each_member's_sign": {"agree": 2, "disagree": 0, "too_close_to_tell": 6}, "on_each_pair's_order": {"agree": 13, "disagree": 0, "too_close_to_tell": 15}}, "all methods": {"on_each_member's_sign": {"agree": 2, "disagree": 0, "too_close_to_tell": 6}, "on_each_pair's_order": {"agree": 13, "disagree": 0, "too_close_to_tell": 15}}, "r²SCAN+rVV10 against rev-vdW-DF2": {"on_each_member's_sign": {"agree": 2, "disagree": 0, "too_close_to_tell": 6}, "on_each_pair's_order": {"agree": 13, "disagree": 0, "too_close_to_tell": 15}, "mean_difference": -25.0, "mean_absolute_difference_as_percent_of_the_mean_size": 27.6, "mean_absolute_difference_in_changes_between_members_as_percent_of_their_mean_size": 32.3}, "optB88-vdW against rev-vdW-DF2": {"on_each_member's_sign": {"agree": 3, "disagree": 0, "too_close_to_tell": 5}, "on_each_pair's_order": {"agree": 18, "disagree": 0, "too_close_to_tell": 10}, "mean_difference": 0.0, "mean_absolute_difference_as_percent_of_the_mean_size": 6.9, "mean_absolute_difference_in_changes_between_members_as_percent_of_their_mean_size": 8.7}, "RPBE against rev-vdW-DF2": {"on_each_member's_sign": {"agree": 2, "disagree": 0, "too_close_to_tell": 6}, "on_each_pair's_order": {"agree": 13, "disagree": 0, "too_close_to_tell": 15}, "mean_difference": -18.8, "mean_absolute_difference_as_percent_of_the_mean_size": 20.7, "mean_absolute_difference_in_changes_between_members_as_percent_of_their_mean_size": 26.1}}}]}